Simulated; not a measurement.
{"formula": "Ge(SO4)2", "space_group": "R3", "property": "dielectric response", "method": {"name": "r²SCAN perturbation theory, at 0 K", "program": "dft", "known_error": "In our tests against measurements, in r²SCAN, electronic permittivities of main-group and closed-shell compounds were typically 4% too high (65 crystals), and static ones under 20 were 4% off (85, mostly measured at room temperature)."}, "notes": ["The indices and the reflectance, at normal incidence, hold well below the gap and above the vibrations, and the polarisability is by Clausius and Mossotti's relation. A single permittivity is a mean over directions, and the single index and the reflectance follow from the mean electronic permittivity. The principal indices are listed lowest first, and the birefringence is their spread.", "Tensors have x along a and y in the plane of a and b, and a Born tensor is that of the atom at its site's listed position, with a row for each direction of the field. An element's sites are numbered in the structure's order.", "The listed frequencies are harmonic, at Γ and transverse, with each degenerate set given once. Stability away from Γ wasn't calculated.", "The static permittivity is for a cell that keeps its shape, so it leaves out any part from a piezoelectric strain.", "The remaining notes are on the crystal's structure and ground state.", "The gap in r²SCAN is typically 20 to 30% too narrow, by our tests."], "values": {"static_permittivity": 6.88, "electronic_permittivity": 2.74, "ionic_permittivity": 4.14, "refractive_index": 1.66, "principal_refractive_indices": [1.644, 1.661, 1.661], "birefringence": 0.016, "reflectance_below_the_gap": 0.061, "electronic_polarisability_Å3_per_formula_unit": 11.7, "static_permittivity_tensor": [[6.95, 0, 0], [0, 6.95, 0], [0, 0, 6.75]], "electronic_permittivity_tensor": [[2.76, 0, 0], [0, 2.76, 0], [0, 0, 2.7]], "born_charges_e": [{"site": "Ge1", "mean": 4.71, "tensor": [[4.51, -0.57, 0], [0.57, 4.51, 0], [0, 0, 5.12]]}, {"site": "Ge2", "mean": 4.34, "tensor": [[4.39, -0.58, 0], [0.58, 4.39, 0], [0, 0, 4.24]]}, {"site": "Ge3", "mean": 4.58, "tensor": [[4.67, -0.25, 0], [0.25, 4.67, 0], [0, 0, 4.39]]}, {"site": "S1", "mean": 3.72, "tensor": [[2.97, 0.27, 0.09], [-0.82, 4.23, 0.1], [0.04, 0.79, 3.95]]}, {"site": "S2", "mean": 3.89, "tensor": [[4.1, 0.16, -0.84], [-0.6, 3.98, -0.43], [-0.01, -0.87, 3.58]]}, {"site": "O1", "mean": -1.68, "tensor": [[-2.12, 1.16, -0.45], [0.97, -1.75, 0.45], [-0.56, 0.62, -1.16]]}, {"site": "O2", "mean": -1.7, "tensor": [[-1.05, 0.4, -0.59], [0.35, -1.93, 1.31], [-0.32, 0.88, -2.13]]}, {"site": "O3", "mean": -1.62, "tensor": [[-1.16, 0.24, -0.51], [0.52, -1.61, 0.86], [-0.69, 0.52, -2.1]]}, {"site": "O4", "mean": -0.97, "tensor": [[-0.87, -0.12, -0.02], [0.05, -1.24, 0.02], [-0.06, 0.1, -0.8]]}, {"site": "O5", "mean": -1.66, "tensor": [[-1.25, 0.29, 0.5], [0.54, -1.48, -0.83], [0.79, -0.75, -2.26]]}, {"site": "O6", "mean": -1.68, "tensor": [[-2.73, -0.65, 0.71], [-0.42, -1.1, 0.06], [0.9, 0.18, -1.2]]}, {"site": "O7", "mean": -1.04, "tensor": [[-1.04, -0.22, -0.11], [-0.13, -1.0, -0.15], [-0.2, -0.17, -1.07]]}, {"site": "O8", "mean": -1.79, "tensor": [[-3.0, -0.12, -0.88], [0.01, -0.99, 0.04], [-1.33, -0.07, -1.39]]}], "infrared_active_frequencies_cm-1": [60, 97, 115, 119, 141, 143, 150, 154, 157, 176, 192, 199, 201, 216, 216, 240, 245, 258, 265, 281, 302, 307, 319, 334, 351, 367, 379, 383, 417, 433, 444, 448, 473, 480, 499, 500, 561, 574, 589, 599, 615, 617, 625, 626, 651, 654, 678, 683, 908, 930, 966, 968, 996, 1002, 1026, 1028, 1042, 1071, 1166, 1173, 1367, 1383, 1392, 1408], "permittivity_that_each_adds": [0.17, 0.1, 0.0, 0.1, 0.0, 0.02, 0.12, 0.0, 0.08, 0.12, 0.11, 0.14, 0.03, 0.06, 0.23, 0.24, 0.15, 0.2, 0.51, 0.01, 0.03, 0.03, 0.03, 0.02, 0.09, 0.32, 0.13, 0.1, 0.03, 0.01, 0.0, 0.03, 0.02, 0.01, 0.0, 0.0, 0.02, 0.01, 0.02, 0.0, 0.06, 0.0, 0.02, 0.0, 0.02, 0.01, 0.01, 0.01, 0.04, 0.11, 0.2, 0.03, 0.0, 0.25, 0.01, 0.03, 0.01, 0.02, 0.01, 0.0, 0.01, 0.01, 0.03, 0.0], "other_optical_frequencies_cm-1": [], "highest_polar_longitudinal_frequency_cm-1": 1410}, "structure": {"cell": {"a": 7.937, "c": 21.949}, "sites": [["Ge", "3a", 0, 0, 0], ["Ge", "3a", 0, 0, 0.2032], ["Ge", "3a", 0, 0, 0.4934], ["S", "9b", 0.0089, 0.2853, 0.1001], ["S", "9b", 0.0434, 0.6689, 0.2652], ["O", "9b", 0.03, 0.1953, 0.4372], ["O", "9b", 0.0438, 0.8257, 0.5406], ["O", "9b", 0.0696, 0.2168, 0.1552], ["O", "9b", 0.0796, 0.5247, 0.4298], ["O", "9b", 0.0885, 0.2293, 0.0456], ["O", "9b", 0.1736, 0.7309, 0.9149], ["O", "9b", 0.1884, 0.7701, 0.3095], ["O", "9b", 0.197, 0.7471, 0.6156]], "relaxed_in": "r²SCAN", "starting_structure": "a guess, made by putting other elements into another crystal's structure, and relaxing or resizing it with learned potentials"}, "ground_state": {"method": "r²SCAN", "program": "dft", "energy_above_hull_meV_per_atom": 24, "magnetic_order": "none"}, "notes_on_the_results": {"notes": ["Of the 4.14 that the ions add to the mean permittivity, 0.51 comes from the vibration at 265 cm⁻¹ (kinetic energy 46% O and 44% Ge). The lowest vibration that adds 0.1 or more is at 60 cm⁻¹ (88% O), and adds 0.17. The polar vibrations' mean frequency, weighted by what each adds and taken over inverse squares, is 190 cm⁻¹.", "The lowest optical vibration's kinetic energy is 88% O, and the highest one's 58% O and 42% S.", "The remaining notes are on the crystal's structure and ground state.", "The crystal lies 24 meV per atom above another structure of this formula, one from our own calculations in space group P-3, whose strongest bonds, judged by their lengths, form layers."]}, "run_times": {"this_property": ["r²SCAN DFPT Γ-point phonons, permittivity and Born charges with their ground state (33 atoms, 3×3×3 k-mesh, further k-points of its own for the field's response): 2.0 min on 16 vCPUs (Intel Xeon)."]}}